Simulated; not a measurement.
{"material": "R-3 CaSnO₃(0001) on P4₁2₁2 SiO₂(101)", "family": "junctions of semiconductors and insulators", "design": {"substrate": "SiO2 P4_12_12", "film": "CaSnO3 R-3", "fit": 1}, "method": "One abrupt interface between two stoichiometric slabs in vacuum, at 0 K, with the film strained to the substrate. Indices are on the axes of each space group's standard setting. Each crystal was relaxed beforehand in r²SCAN+rVV10 in VASP. The learned potential PET-MAD ranked its faces and endings, and with D3 chose the arrangement, and but for magnetic metals and some other magnets set the film's thinning and inner displacements and each slab's far face, which DFT holds as they are. r²SCAN+rVV10 in our DFT code (PAW, 480 eV, dipole correction) relaxed up to 6 Å on each side of the interface, and the same atoms of each slab alone, for up to three pairs of endings. The values are those of the pair with the highest work of separation less the cost of its two cuts, which is the potential's less what the bare slabs gain in DFT. Band edges are those of the unstrained bulk crystals in HSE06, plus any spin–orbit shift from r²SCAN in VASP, lined up by the atoms' potentials in each slab's middle, and followed to the interface along any field there.", "check_against_measurements": {"summary": "The valence offsets were compared with published measurements on 103 pairs, whatever face was measured, and the conduction offsets on 40, many of them derived from measured gaps. They were 0.91 and 0.93 eV off (root mean square). Half of the valence offsets were within 0.38 eV, but 19 missed by over 1 eV, and the worst by 3.9 eV. Sorted afterwards, those with a face that is said to be made neutral by a partly filled plane, or with a warning of a field, did no better than predicting no change, and those with a gap of over 6 eV were about 1.2 eV off. The work and the dipole are unchecked. About a fifth of the library was added after this comparison: most of its magnets, ordered alloys and semimetals, every crystal of over 24 atoms, and those with Pr, Nd or a noble gas.", "properties": {"valence offset": {"bar": "missed, with a mean error in a change of 0.92 eV, against a bar of 0.35 and 1.76 for predicting no change", "least_change_taken_as_resolved": "0.95 eV"}, "conduction offset": {"bar": "missed, with a mean error in a change of 0.70 eV, against a bar of 0.35 and 1.42 for predicting no change", "least_change_taken_as_resolved": "0.95 eV"}}}, "known_limit": "Our DFT code often warns that a k-mesh, which is shifted off Γ, lacks the crystal's symmetry. For 107 bulk crystals with that warning, the HSE06 gaps were within 0.1 eV of VASP's. Its effect on the slabs is untested.", "warnings": ["Nothing tests how far the two crystals would react in time, or whether this interface could be grown. Other faces, endings or oxygen contents can give very different values."], "caution": "Some of these results are doubtful; see the notes after them.", "substrate": {"formula": "SiO2", "space_group": "P4_12_12", "lattice_lengths_A": [4.954, 4.954, 6.855], "face": "(101)", "cells_in_the_ending": 1, "outer_planes_before_relaxing": "O, SiO at 1.5 Å, SiO₂ at 2.0 Å, SiO₂ at 2.5 Å", "on_the_relaxed_bare_face": "each element's outermost atom lies at a depth of 0.0 Å for O and 1.1 Å for Si", "hse06_gap_eV": 7.56, "r2scan_rvv10_gap_without_spin_orbit_coupling_eV": 6.27, "spin_orbit_coupling_included": false, "bare_ionisation_energy_eV": 11.49, "bare_electron_affinity_eV": 3.93}, "film": {"formula": "CaSnO3", "space_group": "R-3", "lattice_lengths_A": [5.504, 5.504, 15.254], "face": "(0001)", "cells_in_the_ending": 1, "outer_planes_before_relaxing": "Ca, O₃ at 0.9 Å, Sn at 1.9 Å, Sn at 2.3 Å", "on_the_relaxed_bare_face": "each element's outermost atom lies at a depth of 0.0 Å for Ca, 0.5 Å for O and 1.5 Å for Sn", "note": "The lattice lengths are the unstrained crystal's, and the bare levels the strained film's.", "hse06_gap_eV": 4.8, "r2scan_rvv10_gap_without_spin_orbit_coupling_eV": 3.74, "spin_orbit_coupling_included": true, "bare_ionisation_energy_eV": 6.09, "bare_electron_affinity_eV": 1.28}, "fit": "3 cells of CaSnO₃(0001) on 2 of SiO₂(101), with [1-100] along [1-1-1], in 83.8 Å² and 240 atoms; the film is strained by +3.9% and +2.5% in the plane and −2.6% along its normal", "values": {"valence_offset_eV": 3.39, "conduction_offset_eV": 0.64, "work_of_separation_J_per_m2": 0.51, "shortest_distance_across_A": 2.23, "interface_dipole_eV": -2.01, "alignment": "staggered (type II), with the lower conduction edge in SiO₂ and the higher valence edge in CaSnO₃"}, "standard_errors": {"valence_offset_eV": 0.06, "conduction_offset_eV": 0.06, "interface_dipole_eV": 0.06}, "definitions": {"valence_offset_eV": "The film's valence edge less the substrate's.", "conduction_offset_eV": "The film's conduction edge less the substrate's.", "work_of_separation_J_per_m2": "The energy to part the interface into two relaxed slabs, with the film still strained.", "shortest_distance_across_A": "The shortest distance between an atom of the substrate and one of the film.", "interface_dipole_eV": "How far joining raises the film's levels against the substrate's, from where a common vacuum level puts them.", "standard_errors": "Rough allowances for tied endings, a field in a slab, charge in r²SCAN's bands or a semimetal's gap on the k-mesh. They aren't statistical, and leave out the method's own error."}, "search": ["the learned potential PET-MAD, with D3's dispersion, relaxed 32 placings, and has a work of separation of 0.74 J/m² for this one", "SiO₂ ends, before relaxing and in one cell of its face, in O, SiO at 1.5 Å, SiO₂ at 2.0 Å, SiO₂ at 2.5 Å", "CaSnO₃ ends, before relaxing and in one cell of its face, in Ca, O₃ at 0.9 Å, Sn at 1.9 Å, Sn at 2.3 Å"], "other_endings": [], "bonding": "shortest distance across 2.23 Å (Ca–O, the film's atom first); contacts within 1.17 times their covalent radii and 0.7 Å of both atoms' shortest: Ca–O 2.4 per nm² at 2.23–2.24 Å", "structure": {"cell_A": [[4.954, 8.458, 0.0], [-4.954, 8.458, 0.0], [0.0, 0.0, 53.76]], "symbols": "O Si O O Si O O Si O O Si O O Si O O Si O O Si O O Si O O Si O O Si O O Si O O Si O O Si O O Si O O Si O O Si O O Si O O Si O O Si O O Si O O Si O O Si O O Si O O Si O O Si O O Si O O Si O O Si O O Si O O Si O O Si O O Si O O Si O O Si O O Si O O Si O O Si O O Si O O Si O O Si O Ca O O O Sn Sn O O O Ca Ca O O O Sn Sn O O O Ca Ca O O O Sn Sn O O O Ca Ca O O O Sn Sn O O O Ca Ca O O O Sn Sn O O O Ca Ca O O O Sn Sn O O O Ca Ca O O O Sn Sn O O O Ca Ca O O O Sn Sn O O O Ca Ca O O O Sn Sn O O O Ca Ca O O O Sn Sn O O O Ca Ca O O O Sn Sn O O O Ca Ca O O O Sn Sn O O O Ca", "substrate_atoms": 120, "positions_from_the_learned_potential_A": [[-1.05, 13.48, 6.5], [-0.75, 14.37, 7.72], [3.92, 7.58, 7.66], [0.82, 5.94, 8.26], [1.11, 2.04, 8.58], [-0.4, 10.09, 8.47], [-2.84, 9.31, 8.47], [-1.32, 8.71, 8.71], [-1.63, 13.92, 9.08], [1.57, 3.47, 8.92], [1.78, 5.12, 9.21], [3.79, 8.3, 10.25], [1.32, 5.32, 10.74], [-0.97, 8.78, 11.79], [-1.3, 10.36, 11.79], [-4.38, 8.53, 12.22], [0.96, 4.87, 12.23], [-0.57, 12.84, 12.32], [1.91, 3.65, 12.69], [-1.51, 11.62, 12.79], [3.05, 7.95, 12.8], [1.17, 6.13, 13.21], [1.51, 7.71, 13.23], [-1.17, 11.14, 14.29], [1.3, 8.24, 14.74], [-0.96, 11.68, 15.8], [-1.3, 13.25, 15.82], [0.57, 2.98, 16.23], [0.96, 7.77, 16.24], [-0.57, 15.74, 16.34], [1.91, 6.55, 16.71], [3.44, 6.06, 16.8], [-1.91, 10.85, 16.81], [-3.78, 9.03, 17.22], [-3.44, 10.61, 17.25], [-1.17, 14.05, 18.31], [1.3, 2.69, 18.75], [-0.96, 14.58, 19.81], [3.65, 7.7, 19.84], [0.57, 5.88, 20.25], [0.96, 2.21, 20.26], [-0.57, 10.18, 20.35], [-3.05, 9.45, 20.72], [-1.51, 8.96, 20.82], [3.05, 5.29, 20.83], [1.17, 3.47, 21.28], [1.51, 5.06, 21.25], [-1.2, 8.47, 22.31], [1.34, 5.59, 22.8], [-0.87, 8.71, 23.85], [-1.42, 10.27, 24.18], [-4.18, 8.19, 24.12], [1.1, 5.29, 24.35], [-0.34, 12.76, 24.46], [2.01, 3.95, 24.76], [-1.54, 11.78, 24.49], [3.16, 8.14, 24.83], [1.31, 6.47, 25.38], [1.61, 8.13, 25.38], [-3.56, 8.22, 26.75], [-1.05, 5.02, 6.5], [-0.75, 5.91, 7.72], [-1.03, 7.58, 7.66], [0.82, 14.4, 8.26], [1.11, 10.5, 8.58], [-0.4, 1.63, 8.47], [2.12, 9.31, 8.47], [3.64, 8.71, 8.71], [-1.63, 5.47, 9.08], [1.57, 11.93, 8.92], [1.78, 13.58, 9.21], [-1.16, 8.3, 10.25], [1.32, 13.77, 10.74], [3.99, 8.78, 11.79], [3.65, 10.36, 11.79], [0.57, 8.53, 12.22], [0.96, 13.33, 12.23], [-0.57, 4.38, 12.32], [1.91, 12.1, 12.69], [-1.51, 3.16, 12.79], [-1.91, 7.95, 12.8], [1.17, 14.59, 13.21], [-3.44, 7.71, 13.23], [-1.17, 2.69, 14.29], [-3.65, 8.24, 14.74], [-0.96, 3.22, 15.8], [-1.3, 4.8, 15.82], [0.57, 11.44, 16.23], [-3.99, 7.77, 16.24], [-0.57, 7.28, 16.34], [-3.05, 6.55, 16.71], [-1.51, 6.06, 16.8], [3.05, 10.85, 16.81], [1.17, 9.03, 17.22], [1.51, 10.61, 17.25], [-1.17, 5.59, 18.31], [1.3, 11.14, 18.75], [-0.96, 6.12, 19.81], [-1.3, 7.7, 19.84], [0.57, 14.34, 20.25], [0.96, 10.67, 20.26], [-0.57, 1.73, 20.35], [1.91, 9.45, 20.72], [3.44, 8.96, 20.82], [-1.91, 5.29, 20.83], [1.18, 11.92, 21.27], [1.51, 13.5, 21.22], [3.82, 8.54, 22.33], [1.29, 13.98, 22.76], [4.26, 8.74, 23.85], [-0.62, 1.96, 24.1], [0.7, 8.64, 24.08], [1.17, 13.37, 24.22], [-0.43, 4.65, 24.52], [2.13, 12.01, 24.34], [-1.27, 3.35, 24.36], [-1.71, 7.74, 24.79], [-3.47, 5.95, 25.36], [-3.25, 7.61, 25.37], [1.35, 9.0, 26.62], [1.29, 9.95, 47.26], [1.33, 12.09, 46.72], [-0.6, 3.31, 46.72], [-1.82, 6.06, 46.72], [-0.35, 12.79, 45.75], [-2.01, 4.33, 45.52], [1.21, 13.5, 44.49], [-1.76, 13.79, 44.48], [-0.54, 11.1, 44.48], [1.3, 9.99, 43.57], [-0.37, 12.8, 42.65], [-0.26, 3.67, 41.78], [-2.3, 6.19, 41.78], [1.46, 11.65, 41.78], [-2.01, 4.35, 40.85], [1.28, 9.99, 40.43], [-0.47, 5.03, 39.51], [1.57, 13.78, 39.51], [2.76, 11.14, 39.51], [-0.36, 12.81, 38.63], [-2.02, 4.34, 37.7], [-1.91, 12.13, 36.82], [1.0, 11.83, 36.83], [-0.19, 14.47, 36.82], [-3.66, 7.17, 35.9], [-0.37, 12.81, 35.48], [2.83, 5.03, 34.56], [-0.08, 10.96, 34.56], [1.11, 13.96, 34.56], [-2.02, 4.36, 33.62], [1.27, 10.0, 32.67], [1.36, 12.17, 31.88], [-0.65, 3.37, 31.87], [-1.82, 6.03, 31.9], [-0.35, 12.83, 30.79], [-2.06, 4.37, 30.55], [1.23, 13.62, 29.63], [3.15, 5.38, 29.61], [-0.5, 11.06, 29.64], [-3.68, 7.31, 28.84], [-3.66, 7.13, 47.26], [-3.62, 9.27, 46.72], [-0.6, 8.95, 46.72], [-1.82, 11.7, 46.72], [-0.35, 1.51, 45.75], [-2.01, 9.97, 45.52], [1.21, 2.22, 44.49], [3.2, 10.97, 44.48], [4.42, 8.28, 44.48], [-3.66, 7.17, 43.57], [-0.37, 1.52, 42.65], [-0.26, 9.31, 41.78], [-2.3, 11.83, 41.78], [-3.49, 8.83, 41.78], [-2.01, 9.99, 40.85], [-3.67, 7.17, 40.43], [-0.47, 10.67, 39.51], [-3.38, 10.96, 39.51], [-2.19, 8.32, 39.51], [-0.36, 1.54, 38.63], [-2.02, 9.98, 37.7], [3.04, 9.31, 36.82], [-3.96, 9.01, 36.83], [-0.19, 3.19, 36.82], [1.29, 4.35, 35.9], [-0.37, 1.53, 35.48], [2.83, 10.67, 34.56], [-0.08, 16.6, 34.56], [1.11, 2.69, 34.56], [-2.01, 9.99, 33.63], [-3.69, 7.17, 32.67], [-3.6, 9.35, 31.91], [-0.66, 8.99, 31.94], [-1.82, 11.7, 31.87], [-0.39, 1.55, 30.83], [-2.01, 10.01, 30.59], [1.24, 2.27, 29.66], [3.1, 10.99, 29.64], [4.41, 8.27, 29.69], [1.27, 4.39, 29.07], [1.29, 4.31, 47.26], [1.33, 6.45, 46.72], [-0.6, 14.59, 46.72], [3.14, 8.88, 46.72], [-0.35, 7.15, 45.75], [2.94, 7.15, 45.52], [1.21, 7.86, 44.49], [-1.76, 8.15, 44.48], [-0.54, 5.46, 44.48], [1.3, 4.35, 43.57], [-0.37, 7.16, 42.65], [-0.26, 14.95, 41.78], [2.65, 9.01, 41.78], [1.46, 6.01, 41.78], [2.94, 7.17, 40.85], [1.28, 4.35, 40.43], [4.48, 7.85, 39.51], [1.57, 8.14, 39.51], [2.76, 5.51, 39.51], [-0.36, 7.17, 38.63], [2.93, 7.16, 37.7], [-1.91, 6.49, 36.82], [1.0, 6.19, 36.83], [-0.19, 8.83, 36.82], [1.29, 9.99, 35.9], [-0.37, 7.17, 35.48], [-2.12, 7.85, 34.56], [-0.08, 5.32, 34.56], [1.11, 8.32, 34.56], [2.94, 7.18, 33.64], [1.28, 4.33, 32.73], [1.36, 6.47, 31.9], [-0.67, 14.62, 31.9], [3.13, 8.85, 31.93], [-0.38, 7.18, 30.85], [2.93, 7.18, 30.61], [1.23, 7.9, 29.7], [-1.81, 8.18, 29.7], [-0.56, 5.45, 29.63], [1.28, 9.91, 28.76]], "relaxed_positions_A": [[-1.05, 13.48, 6.5], [-0.75, 14.37, 7.72], [3.92, 7.58, 7.66], [0.82, 5.94, 8.26], [1.11, 2.04, 8.58], [-0.4, 10.09, 8.47], [-2.84, 9.31, 8.47], [-1.32, 8.71, 8.71], [-1.63, 13.92, 9.08], [1.57, 3.47, 8.92], [1.78, 5.12, 9.21], [3.79, 8.3, 10.25], [1.32, 5.32, 10.74], [-0.97, 8.78, 11.79], [-1.3, 10.36, 11.79], [-4.38, 8.53, 12.22], [0.96, 4.87, 12.23], [-0.57, 12.84, 12.32], [1.91, 3.65, 12.69], [-1.51, 11.62, 12.79], [3.05, 7.95, 12.8], [1.17, 6.13, 13.21], [1.51, 7.71, 13.23], [-1.17, 11.14, 14.29], [1.3, 8.24, 14.74], [-0.96, 11.68, 15.8], [-1.3, 13.25, 15.82], [0.57, 2.98, 16.23], [0.96, 7.77, 16.24], [-0.57, 15.74, 16.34], [1.91, 6.55, 16.71], [3.44, 6.06, 16.8], [-1.91, 10.85, 16.81], [-3.78, 9.03, 17.22], [-3.44, 10.61, 17.25], [-1.17, 14.05, 18.31], [1.3, 2.69, 18.75], [-0.96, 14.58, 19.81], [3.65, 7.7, 19.84], [0.57, 5.88, 20.25], [0.96, 2.21, 20.26], [-0.57, 10.18, 20.35], [-3.05, 9.45, 20.72], [-1.51, 8.96, 20.82], [3.05, 5.29, 20.83], [1.19, 3.48, 21.25], [1.51, 5.06, 21.28], [-1.19, 8.49, 22.3], [1.33, 5.56, 22.81], [-0.81, 8.76, 23.84], [-1.25, 10.35, 24.13], [-4.15, 8.27, 24.04], [1.03, 5.22, 24.37], [-0.32, 12.87, 24.48], [2.05, 3.94, 24.76], [-1.48, 11.84, 24.49], [3.22, 8.03, 24.78], [1.29, 6.43, 25.35], [1.66, 8.07, 25.3], [-3.58, 8.35, 26.67], [-1.05, 5.02, 6.5], [-0.75, 5.91, 7.72], [-1.03, 7.58, 7.66], [0.82, 14.4, 8.26], [1.11, 10.5, 8.58], [-0.4, 1.63, 8.47], [2.12, 9.31, 8.47], [3.64, 8.71, 8.71], [-1.63, 5.47, 9.08], [1.57, 11.93, 8.92], [1.78, 13.58, 9.21], [-1.16, 8.3, 10.25], [1.32, 13.77, 10.74], [3.99, 8.78, 11.79], [3.65, 10.36, 11.79], [0.57, 8.53, 12.22], [0.96, 13.33, 12.23], [-0.57, 4.38, 12.32], [1.91, 12.1, 12.69], [-1.51, 3.16, 12.79], [-1.91, 7.95, 12.8], [1.17, 14.59, 13.21], [-3.44, 7.71, 13.23], [-1.17, 2.69, 14.29], [-3.65, 8.24, 14.74], [-0.96, 3.22, 15.8], [-1.3, 4.8, 15.82], [0.57, 11.44, 16.23], [-3.99, 7.77, 16.24], [-0.57, 7.28, 16.34], [-3.05, 6.55, 16.71], [-1.51, 6.06, 16.8], [3.05, 10.85, 16.81], [1.17, 9.03, 17.22], [1.51, 10.61, 17.25], [-1.17, 5.59, 18.31], [1.3, 11.14, 18.75], [-0.96, 6.12, 19.81], [-1.3, 7.7, 19.84], [0.57, 14.34, 20.25], [0.96, 10.67, 20.26], [-0.57, 1.73, 20.35], [1.91, 9.45, 20.72], [3.44, 8.96, 20.82], [-1.91, 5.29, 20.83], [1.16, 11.93, 21.23], [1.51, 13.51, 21.26], [3.83, 8.5, 22.3], [1.31, 13.98, 22.78], [4.25, 8.79, 23.84], [-0.76, 1.96, 24.05], [0.76, 8.58, 23.98], [1.24, 13.39, 24.28], [-0.43, 4.56, 24.53], [2.13, 12.05, 24.45], [-1.3, 3.23, 24.88], [-1.68, 7.85, 24.79], [-3.44, 6.06, 25.34], [-3.25, 7.71, 25.32], [1.38, 8.97, 26.52], [1.27, 9.91, 47.04], [1.32, 12.04, 46.51], [-0.61, 3.27, 46.51], [-1.83, 6.01, 46.51], [-0.37, 12.74, 45.54], [-2.03, 4.29, 45.31], [1.2, 13.45, 44.28], [-1.77, 13.74, 44.26], [-0.55, 11.05, 44.26], [1.28, 9.94, 43.35], [-0.39, 12.76, 42.44], [-0.28, 3.62, 41.56], [-2.32, 6.14, 41.57], [1.44, 11.61, 41.56], [-2.03, 4.3, 40.64], [1.26, 9.94, 40.22], [-0.49, 4.98, 39.3], [1.55, 13.74, 39.29], [2.74, 11.1, 39.3], [-0.38, 12.77, 38.42], [-2.04, 4.3, 37.49], [-1.93, 12.08, 36.61], [0.98, 11.78, 36.62], [-0.21, 14.43, 36.61], [-3.68, 7.12, 35.69], [-0.39, 12.76, 35.27], [2.81, 4.98, 34.35], [-0.1, 10.92, 34.34], [1.09, 13.92, 34.34], [-2.04, 4.32, 33.46], [1.26, 9.96, 32.51], [1.34, 12.12, 31.64], [-0.63, 3.35, 31.6], [-1.84, 6.0, 31.69], [-0.37, 12.79, 30.55], [-2.08, 4.35, 30.35], [1.22, 13.56, 29.4], [3.17, 5.37, 29.37], [-0.53, 11.03, 29.39], [-3.7, 7.29, 28.63], [-3.68, 7.09, 47.04], [-3.64, 9.22, 46.51], [-0.61, 8.9, 46.51], [-1.83, 11.65, 46.51], [-0.37, 1.47, 45.54], [-2.03, 9.93, 45.31], [1.2, 2.18, 44.28], [3.18, 10.92, 44.26], [4.4, 8.23, 44.26], [-3.67, 7.12, 43.35], [-0.39, 1.48, 42.44], [-0.28, 9.26, 41.56], [-2.32, 11.78, 41.57], [-3.51, 8.79, 41.56], [-2.03, 9.94, 40.64], [-3.69, 7.12, 40.22], [-0.49, 10.62, 39.3], [-3.4, 10.92, 39.29], [-2.21, 8.28, 39.3], [-0.38, 1.49, 38.42], [-2.04, 9.94, 37.49], [3.03, 9.26, 36.61], [-3.97, 8.96, 36.62], [-0.21, 3.15, 36.61], [1.27, 4.3, 35.69], [-0.39, 1.49, 35.27], [2.81, 10.62, 34.35], [-0.1, 16.56, 34.34], [1.09, 2.64, 34.34], [-2.02, 9.94, 33.48], [-3.7, 7.13, 32.51], [-3.61, 9.3, 31.67], [-0.67, 8.96, 31.71], [-1.87, 11.69, 31.59], [-0.39, 1.5, 30.6], [-2.03, 9.97, 30.37], [1.22, 2.2, 29.42], [3.1, 10.98, 29.41], [4.36, 8.24, 29.46], [1.25, 4.36, 29.07], [1.27, 4.27, 47.04], [1.32, 6.4, 46.51], [-0.61, 14.54, 46.51], [3.12, 8.83, 46.51], [-0.37, 7.11, 45.54], [2.93, 7.11, 45.31], [1.2, 7.82, 44.28], [-1.77, 8.1, 44.26], [-0.55, 5.42, 44.26], [1.28, 4.31, 43.35], [-0.39, 7.12, 42.44], [-0.28, 14.9, 41.56], [2.63, 8.96, 41.57], [1.44, 5.97, 41.56], [2.92, 7.12, 40.64], [1.26, 4.3, 40.22], [4.46, 7.8, 39.3], [1.55, 8.1, 39.29], [2.74, 5.46, 39.3], [-0.38, 7.13, 38.42], [2.91, 7.12, 37.49], [-1.93, 6.44, 36.61], [0.98, 6.14, 36.62], [-0.21, 8.79, 36.61], [1.27, 9.94, 35.69], [-0.39, 7.12, 35.27], [-2.14, 7.8, 34.35], [-0.1, 5.28, 34.34], [1.09, 8.28, 34.34], [2.93, 7.14, 33.49], [1.26, 4.29, 32.59], [1.33, 6.37, 31.63], [-0.67, 14.58, 31.66], [3.11, 8.82, 31.7], [-0.4, 7.14, 30.64], [2.92, 7.14, 30.4], [1.21, 7.87, 29.52], [-1.82, 8.15, 29.48], [-0.62, 5.44, 29.4], [1.28, 9.87, 28.57]], "largest_force_eV_per_A": 0.098}, "notes_on_the_results": {"warnings": ["The slab of SiO₂ carries a field, by which its levels are put 0.41 eV higher at the interface than in its middle. The values are less sure for that.", "Alone, the slab of SiO₂ has states deep in its gap, as a face that isn't fully reconstructed does. Its bare levels, the dipole and the work may therefore be far from a real surface's, and so may the line-up where the crystals hardly bond.", "The joined cell has next to no gap in r²SCAN, so the offsets depend on how the states there are filled."]}, "run_times": ["structure search with the learned potential PET-MAD and D3 (240 atoms): 763 s on 16 vCPUs (AMD EPYC).", "r²SCAN+rVV10 potentials and edges of a bulk crystal in our DFT code, 2 runs (10 to 12 atoms): 4 to 6 s each on 16 vCPUs (AMD EPYC).", "HSE06 band edges of a bulk crystal in our DFT code, 2 runs (10 to 12 atoms): 8 to 25 s each on 16 vCPUs (AMD EPYC, Intel Xeon).", "r²SCAN+rVV10 relaxation of a slab in our DFT code, 3 runs (120 to 240 atoms): 83 to 1,944 s each on 16 vCPUs (AMD EPYC).", "r²SCAN+rVV10 single point of a slab in our DFT code (240 atoms): 360 s on 60 vCPUs (AMD EPYC).", "r²SCAN+rVV10 single point of a slab in our DFT code, 2 runs (120 atoms): 117 to 192 s each on 16 vCPUs (AMD EPYC)."]}